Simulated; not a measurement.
{"formula": "YSb5O12", "space_group": "R-3m", "property": "band gap", "method": {"name": "HSE06, without phonons or spin–orbit coupling, but for the values that name the coupling", "program": "dft"}, "notes": ["The change that spin–orbit coupling makes to the gap is from HSE06 made self-consistent with it.", "Coordinates of k are in the reciprocal axes of the conventional cell."], "values": {"band_gap_eV": 4.67, "gap_type": "indirect", "valence_top_at": "zone-boundary point k = (0, 0.5, 1)", "conduction_bottom_at": "zone-boundary point k = (0.5, 0, 0.5)", "least_direct_gap_eV": 4.93, "least_direct_gap_at": "zone-boundary point k = (0.5, 0, 0.5)", "band_gap_with_spin_orbit_eV": 4.66, "least_direct_gap_with_spin_orbit_eV": 4.92}, "structure": {"cell": {"a": 7.274, "c": 15.963}, "sites": [["Y", "3a", 0, 0, 0], ["Sb", "6c", 0, 0, 0.3539], ["Sb", "9d", 0.5, 0, 0.5], ["O", "18h", 0.1236, 0.8764, 0.1305], ["O", "18h", 0.1323, 0.8677, 0.7131]], "relaxed_in": "r²SCAN", "starting_structure": "a guess, made by putting other elements into another crystal's structure, and relaxing or resizing it with learned potentials"}, "ground_state": {"method": "r²SCAN", "program": "dft", "energy_above_hull_meV_per_atom": 39, "band_gap_eV": 3.9, "band_gap_with_spin_orbit_eV": 3.89, "magnetic_order": "none"}, "notes_on_the_results": {"on_the_method": {"known_error": "In our tests on crystals other than halides to which it gave 4 to 6 eV, HSE06 missed 14 measured band gaps by 0.4 eV on average, nearly always too narrow, and 28 edges of absorption by as much, either way."}}, "run_times": {"this_property": ["HSE06 single point with band energies, 2 runs (18 atoms, 3×3×3 k-mesh): 20 s (bands at 2 k-points) and 27 s (bands at 5 k-points) on 16 vCPUs (AMD EPYC).", "HSE06+SOC single point with band energies (18 atoms, 3×3×3 k-mesh, bands at 2 k-points): 88 s on 32 vCPUs (AMD EPYC).", "Together these used 59 vCPU-minutes."]}}